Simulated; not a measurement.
{"material": "P4mm PbTiO₃(210) on Fm-3m MgO(100)", "family": "junctions of semiconductors and insulators", "design": {"substrate": "MgO", "film": "PbTiO3", "fit": 1}, "method": "One abrupt interface between two stoichiometric slabs in vacuum, at 0 K, with the film strained to the substrate. Indices are on the axes of each space group's standard setting. Each crystal was relaxed beforehand in r²SCAN+rVV10 in VASP. The learned potential PET-MAD ranked its faces and endings, and with D3 chose the arrangement, and but for magnetic metals and some other magnets set the film's thinning and inner displacements and each slab's far face, which DFT holds as they are. r²SCAN+rVV10 in our DFT code (PAW, 480 eV, dipole correction) relaxed up to 6 Å on each side of the interface, and the same atoms of each slab alone, for up to three pairs of endings. The values are those of the pair with the highest work of separation less the cost of its two cuts, which is the potential's less what the bare slabs gain in DFT. Band edges are those of the unstrained bulk crystals in HSE06, plus any spin–orbit shift from r²SCAN in VASP, lined up by the atoms' potentials in each slab's middle, and followed to the interface along any field there.", "check_against_measurements": {"summary": "The valence offsets were compared with published measurements on 103 pairs, whatever face was measured, and the conduction offsets on 40, many of them derived from measured gaps. They were 0.91 and 0.93 eV off (root mean square). Half of the valence offsets were within 0.38 eV, but 19 missed by over 1 eV, and the worst by 3.9 eV. Sorted afterwards, those with a face that is said to be made neutral by a partly filled plane, or with a warning of a field, did no better than predicting no change, and those with a gap of over 6 eV were about 1.2 eV off. The work and the dipole are unchecked. About a fifth of the library was added after this comparison: most of its magnets, ordered alloys and semimetals, every crystal of over 24 atoms, and those with Pr, Nd or a noble gas.", "properties": {"valence offset": {"bar": "missed, with a mean error in a change of 0.92 eV, against a bar of 0.35 and 1.76 for predicting no change", "least_change_taken_as_resolved": "0.95 eV"}, "conduction offset": {"bar": "missed, with a mean error in a change of 0.70 eV, against a bar of 0.35 and 1.42 for predicting no change", "least_change_taken_as_resolved": "0.95 eV"}}}, "known_limit": "Our DFT code often warns that a k-mesh, which is shifted off Γ, lacks the crystal's symmetry. For 107 bulk crystals with that warning, the HSE06 gaps were within 0.1 eV of VASP's. Its effect on the slabs is untested.", "warnings": ["Nothing tests how far the two crystals would react in time, or whether this interface could be grown. Other faces, endings or oxygen contents can give very different values."], "caution": "Some of these results are doubtful; see the notes after them.", "substrate": {"formula": "MgO", "space_group": "Fm-3m", "lattice_lengths_A": [4.185, 4.185, 4.185], "face": "(100)", "cells_in_the_ending": 1, "outer_planes_before_relaxing": "MgO, MgO at 2.1 Å", "on_the_relaxed_bare_face": "each element's outermost atom lies at a depth of 0.0 Å for O and 0.0 Å for Mg", "hse06_gap_eV": 6.69, "r2scan_rvv10_gap_without_spin_orbit_coupling_eV": 5.78, "spin_orbit_coupling_included": false, "bare_ionisation_energy_eV": 6.3, "bare_electron_affinity_eV": -0.39}, "film": {"formula": "PbTiO3", "space_group": "P4mm", "lattice_lengths_A": [3.895, 3.895, 4.133], "face": "(210)", "cells_in_the_ending": 1, "outer_planes_before_relaxing": "TiO₂, PbO at 0.9 Å, TiO₂ at 1.7 Å, PbO at 2.6 Å", "on_the_relaxed_bare_face": "each element's outermost atom lies at a depth of 0.0 Å for O, 0.4 Å for Ti and 1.1 Å for Pb", "note": "The lattice lengths are the unstrained crystal's, and the bare levels the strained film's.", "hse06_gap_eV": 2.86, "r2scan_rvv10_gap_without_spin_orbit_coupling_eV": 2.0, "spin_orbit_coupling_included": true, "bare_ionisation_energy_eV": 5.76, "bare_electron_affinity_eV": 2.91}, "fit": "1 cell of PbTiO₃(210) on 4 of MgO(100), with [001] along [001], in 35.0 Å² and 127 atoms; the film is strained by +1.2% and −3.9% in the plane and +1.3% along its normal", "values": {"valence_offset_eV": 1.31, "conduction_offset_eV": -2.53, "work_of_separation_J_per_m2": 1.34, "shortest_distance_across_A": 1.97, "interface_dipole_eV": 0.77, "alignment": "straddling (type I), with the lower conduction edge in PbTiO₃ and the higher valence edge in PbTiO₃"}, "standard_errors": {}, "definitions": {"valence_offset_eV": "The film's valence edge less the substrate's.", "conduction_offset_eV": "The film's conduction edge less the substrate's.", "work_of_separation_J_per_m2": "The energy to part the interface into two relaxed slabs, with the film still strained.", "shortest_distance_across_A": "The shortest distance between an atom of the substrate and one of the film.", "interface_dipole_eV": "How far joining raises the film's levels against the substrate's, from where a common vacuum level puts them."}, "search": ["the learned potential PET-MAD, with D3's dispersion, relaxed 32 placings of 2 pairs of endings, and has a work of separation of 1.49 J/m² for this one", "MgO ends, before relaxing and in one cell of its face, in MgO, MgO at 2.1 Å", "PbTiO₃ ends, before relaxing and in one cell of its face, in TiO₂, PbO at 0.9 Å, TiO₂ at 1.7 Å, PbO at 2.6 Å"], "other_endings": ["in the same DFT with PbTiO₃ ending in PbO, TiO₂ at 0.9 Å, PbO at 1.7 Å, TiO₂ at 2.6 Å, which ranks 0.67 J/m² behind: valence offset +0.66 eV, conduction offset −3.17 eV, dipole +0.27 eV and work of separation 0.66 J/m², with a bare ionisation energy of 5.90 eV for PbTiO₃ and O–Mg nearest across (its joined cell's furthest atom, of O, moved 0.52 Å; less sure, for a field in a slab)"], "bonding": "shortest distance across 1.97 Å (Ti–O, the film's atom first); contacts within 1.17 times their covalent radii and 0.7 Å of both atoms' shortest: Ti–O 2.9 per nm² at 1.97 Å, O–Mg 5.7 per nm² at 2.06–2.24 Å", "structure": {"cell_A": [[2.959, 2.959, 0.0], [-5.918, 5.918, 0.0], [0.0, 0.0, 51.2]], "symbols": "Mg O Mg O Mg O Mg O Mg O Mg O Mg O Mg O Mg O Mg O Mg O Mg O Mg O Mg O Mg O Mg O Mg O Mg O Mg O Mg O Mg O Mg O Mg O Mg O Mg O Mg O Mg O Mg O Mg O Mg O Mg O Mg O Mg O Mg O Mg O Mg O Pb O Ti O O Pb O Ti O O Pb O Ti O O Pb O Ti O O Pb O Ti O O Pb O Ti O O Pb O Ti O O Pb O Ti O O Pb O Ti O O Pb O Ti O O Pb O Ti O O", "substrate_atoms": 72, "positions_from_the_learned_potential_A": [[-0.0, 5.92, 6.91], [-1.48, 4.44, 6.9], [-1.48, 4.44, 9.0], [-0.0, 5.92, 9.02], [-0.0, 5.92, 11.09], [-1.48, 4.44, 11.11], [-1.48, 4.44, 13.19], [-2.96, 5.92, 13.19], [-2.96, 2.96, 15.29], [-1.48, 4.44, 15.29], [-1.48, 4.44, 17.38], [-0.0, 2.96, 17.38], [0.01, 5.91, 19.49], [-1.48, 4.44, 19.47], [-1.47, 4.43, 21.57], [-2.95, 2.95, 21.62], [-0.03, 5.94, 23.75], [-1.48, 4.46, 23.99], [-2.96, 5.92, 6.91], [-1.48, 7.4, 6.9], [-1.48, 7.4, 9.0], [-2.96, 5.92, 9.02], [-2.96, 5.92, 11.09], [-1.48, 7.4, 11.11], [-1.48, 7.4, 13.19], [-2.96, 8.88, 13.19], [-2.96, 5.92, 15.29], [-1.48, 7.4, 15.29], [-1.48, 7.4, 17.38], [-0.0, 5.92, 17.38], [-2.95, 5.91, 19.48], [-4.43, 4.43, 19.46], [-4.43, 4.44, 21.57], [-2.92, 5.89, 21.54], [-3.05, 6.03, 23.68], [-4.46, 4.47, 23.57], [2.96, 2.96, 6.91], [1.48, 1.48, 6.9], [1.48, 1.48, 9.0], [2.96, 2.96, 9.02], [2.96, 2.96, 11.09], [1.48, 1.48, 11.11], [1.48, 1.48, 13.19], [0.0, 2.96, 13.19], [0.0, 0.0, 15.29], [1.48, 1.48, 15.29], [1.48, 1.48, 17.38], [-2.96, 5.92, 17.38], [-0.01, 0.01, 19.47], [1.48, 1.48, 19.44], [1.47, 1.49, 21.51], [-0.01, 0.01, 21.5], [-5.9, 5.9, 23.6], [-4.42, 7.38, 23.47], [-0.0, 2.96, 6.91], [1.48, 4.44, 6.9], [1.48, 4.44, 9.0], [-0.0, 2.96, 9.02], [-0.0, 2.96, 11.09], [1.48, 4.44, 11.11], [-1.48, 1.48, 13.19], [-2.96, 2.96, 13.19], [-0.0, 2.96, 15.29], [-1.48, 1.48, 15.29], [-1.48, 1.48, 17.38], [-0.0, 0.0, 17.38], [-0.01, 2.96, 19.49], [1.47, 4.45, 19.46], [1.48, 4.44, 21.63], [-0.03, 2.99, 21.58], [0.12, 2.82, 23.87], [1.5, 4.41, 23.74], [1.42, 4.34, 43.9], [-2.56, 5.7, 44.3], [-1.94, 4.58, 43.1], [-3.02, 3.09, 43.21], [1.38, 1.73, 43.24], [-2.27, 7.6, 43.1], [-0.4, 3.5, 42.8], [0.6, 2.15, 41.66], [-0.85, 0.99, 41.7], [-2.27, 5.41, 41.5], [0.12, 5.41, 40.51], [-4.05, 7.24, 40.57], [-3.13, 5.8, 39.78], [-4.36, 4.53, 39.73], [0.05, 3.11, 39.82], [2.45, 3.02, 38.91], [-1.67, 4.88, 38.9], [-0.72, 3.42, 38.03], [-2.02, 2.2, 38.02], [-3.48, 6.64, 38.03], [-1.1, 6.57, 37.14], [0.7, 2.52, 37.13], [-4.27, 6.97, 36.27], [-5.57, 5.75, 36.26], [-1.11, 4.27, 36.26], [1.27, 4.2, 35.38], [-2.85, 6.07, 35.37], [-1.9, 4.6, 34.5], [-3.21, 3.39, 34.49], [1.26, 1.9, 34.5], [-2.28, 7.75, 33.61], [-0.48, 3.7, 33.6], [0.46, 2.23, 32.74], [-0.84, 1.02, 32.73], [-2.29, 5.45, 32.73], [0.09, 5.39, 31.85], [-4.04, 7.25, 31.84], [-3.09, 5.79, 30.97], [-4.39, 4.57, 30.96], [0.08, 3.08, 30.97], [2.4, 2.99, 30.04], [-1.65, 4.9, 30.11], [-0.73, 3.41, 29.27], [-2.02, 2.19, 29.23], [-3.43, 6.58, 29.1], [-1.19, 6.74, 28.46], [0.68, 2.48, 28.42], [-4.38, 7.07, 27.19], [-5.59, 5.76, 27.34], [-1.18, 4.28, 27.5], [1.36, 4.33, 26.7], [-3.07, 6.08, 26.06], [-1.98, 4.66, 25.91], [-3.1, 3.22, 25.77], [0.75, 2.18, 25.87]], "relaxed_positions_A": [[-0.0, 5.92, 6.91], [-1.48, 4.44, 6.9], [-1.48, 4.44, 9.0], [-0.0, 5.92, 9.02], [-0.0, 5.92, 11.09], [-1.48, 4.44, 11.11], [-1.48, 4.44, 13.19], [-2.96, 5.92, 13.19], [-2.96, 2.96, 15.29], [-1.48, 4.44, 15.29], [-1.48, 4.44, 17.38], [0.0, 2.96, 17.38], [0.0, 5.91, 19.48], [-1.48, 4.43, 19.48], [-1.47, 4.43, 21.56], [-2.95, 2.95, 21.65], [-0.04, 5.94, 23.77], [-1.49, 4.47, 24.04], [-2.96, 5.92, 6.91], [-1.48, 7.4, 6.9], [-1.48, 7.4, 9.0], [-2.96, 5.92, 9.02], [-2.96, 5.92, 11.09], [-1.48, 7.4, 11.11], [-1.48, 7.4, 13.19], [-2.96, 8.88, 13.19], [-2.96, 5.92, 15.29], [-1.48, 7.4, 15.29], [-1.48, 7.4, 17.38], [0.0, 5.92, 17.38], [-2.95, 5.92, 19.48], [-4.43, 4.43, 19.47], [-4.43, 4.44, 21.58], [-2.92, 5.89, 21.56], [-3.05, 6.03, 23.68], [-4.45, 4.47, 23.6], [2.96, 2.96, 6.91], [1.48, 1.48, 6.9], [1.48, 1.48, 9.0], [2.96, 2.96, 9.02], [2.96, 2.96, 11.09], [1.48, 1.48, 11.11], [1.48, 1.48, 13.19], [0.0, 2.96, 13.19], [0.0, 0.0, 15.29], [1.48, 1.48, 15.29], [1.48, 1.48, 17.38], [-2.96, 5.92, 17.38], [-0.0, 0.01, 19.47], [1.48, 1.48, 19.46], [1.47, 1.49, 21.53], [-0.01, 0.01, 21.52], [-5.89, 5.9, 23.61], [-4.42, 7.38, 23.5], [-0.0, 2.96, 6.91], [1.48, 4.44, 6.9], [1.48, 4.44, 9.0], [-0.0, 2.96, 9.02], [-0.0, 2.96, 11.09], [1.48, 4.44, 11.11], [-1.48, 1.48, 13.19], [-2.96, 2.96, 13.19], [0.0, 2.96, 15.29], [-1.48, 1.48, 15.29], [-1.48, 1.48, 17.38], [0.0, 0.0, 17.38], [-0.0, 2.96, 19.49], [1.47, 4.45, 19.49], [1.47, 4.44, 21.63], [-0.03, 2.99, 21.62], [0.12, 2.82, 23.86], [1.49, 4.41, 23.79], [1.42, 4.34, 43.93], [-2.55, 5.7, 44.34], [-1.94, 4.58, 43.13], [-3.02, 3.1, 43.24], [1.38, 1.74, 43.27], [-2.27, 7.6, 43.13], [-0.39, 3.5, 42.83], [0.6, 2.15, 41.69], [-0.85, 1.0, 41.73], [-2.26, 5.41, 41.53], [0.12, 5.42, 40.54], [-4.05, 7.24, 40.6], [-3.13, 5.8, 39.81], [-4.35, 4.54, 39.77], [0.05, 3.11, 39.85], [2.46, 3.02, 38.94], [-1.66, 4.89, 38.93], [-0.72, 3.42, 38.06], [-2.02, 2.2, 38.05], [-3.47, 6.64, 38.06], [-1.09, 6.57, 37.18], [0.7, 2.52, 37.16], [-4.27, 6.97, 36.3], [-5.57, 5.76, 36.29], [-1.1, 4.27, 36.29], [1.27, 4.21, 35.41], [-2.85, 6.07, 35.4], [-1.9, 4.61, 34.53], [-3.2, 3.39, 34.52], [1.26, 1.9, 34.53], [-2.28, 7.76, 33.65], [-0.48, 3.7, 33.63], [0.47, 2.24, 32.77], [-0.83, 1.02, 32.76], [-2.29, 5.45, 32.76], [0.09, 5.39, 31.88], [-4.03, 7.26, 31.87], [-3.08, 5.79, 31.0], [-4.39, 4.57, 30.99], [0.08, 3.09, 31.0], [2.42, 3.01, 30.05], [-1.65, 4.89, 30.15], [-0.73, 3.41, 29.29], [-2.03, 2.2, 29.27], [-3.43, 6.57, 29.15], [-1.18, 6.73, 28.47], [0.68, 2.47, 28.47], [-4.4, 7.07, 27.23], [-5.61, 5.75, 27.41], [-1.18, 4.28, 27.53], [1.37, 4.32, 26.68], [-3.07, 6.08, 26.13], [-2.0, 4.66, 25.94], [-3.1, 3.22, 25.81], [0.73, 2.15, 25.91]], "largest_force_eV_per_A": 0.059}, "notes_on_the_results": {"warnings": ["The slab of PbTiO₃ carries a field, by which its levels are put 0.27 eV higher at the interface than in its middle. The values are less sure for that."]}, "run_times": ["structure search with the learned potential PET-MAD and D3 (127 atoms): 400 s on 16 vCPUs (AMD EPYC).", "r²SCAN+rVV10 potentials and edges of a bulk crystal in our DFT code, 2 runs (2 to 5 atoms): 4 to 6 s each on 16 vCPUs (AMD EPYC, Intel Xeon).", "HSE06 band edges of a bulk crystal in our DFT code, 2 runs (2 to 5 atoms): 4 to 10 s each on 16 vCPUs (AMD EPYC).", "r²SCAN+rVV10 relaxation of a slab in our DFT code, 5 runs (55 to 127 atoms): 38 to 443 s each on 16 vCPUs (AMD EPYC).", "r²SCAN+rVV10 single point of a slab in our DFT code, 5 runs (55 to 127 atoms): 35 to 363 s each on 16 vCPUs (AMD EPYC, Intel Xeon)."]}